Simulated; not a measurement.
{"formula": "LaNi2In3", "space_group": "P6/mmm", "property": "plasma frequency and Fermi velocity", "method": {"name": "r²SCAN", "program": "The DFT code and BoltzTraP2 26.3.1", "known_error": "In our tests on 28 metals, its plasma frequencies missed the measured ones by 13% in the median and were mostly too high, most of all in the magnets Fe and FeSn, at 1.7 and 2.6 times the measured."}, "notes": ["BoltzTraP2 interpolated the bands from 384 irreducible k-points. The sums over the Fermi surface are at 300 K, without spin–orbit coupling. The plasma frequency is Drude's, unscreened. All electrons are taken to have one mean free path λ, which isn't calculated. Correlations that make electrons heavier are left out."], "values": {"plasma_frequency_eV": 2.9, "rms_fermi_velocity_1e5_m_per_s": 3.93, "resistivity_times_mean_free_path_1e-16_ohm_m2": 25.6, "lowest_plasma_frequency_eV": 2.67, "highest_plasma_frequency_eV": 3.31, "resistivity_times_mean_free_path_along_best_axis_1e-16_ohm_m2": 20.8, "resistivity_times_mean_free_path_along_worst_axis_1e-16_ohm_m2": 29.0}, "structure": {"cell": {"a": 9.787, "c": 4.393}, "sites": [["La", "1a", 0, 0, 0], ["La", "2d", "1/3", "2/3", 0.5], ["Ni", "6l", 0.1819, 0.3638, 0], ["In", "3f", 0.5, 0, 0], ["In", "6k", 0.2923, 0, 0.5]], "relaxed_in": "r²SCAN", "starting_structure": "a guess, made by putting other elements into a known structure and scaling its cell"}, "ground_state": {"method": "r²SCAN", "program": "dft", "energy_above_hull_meV_per_atom": 49, "magnetic_order": "none"}, "notes_on_the_results": {"notes": ["The plasma frequency is 2.67 eV in the ab plane and 3.31 along c, with a root mean square of 2.90. On their own k-mesh, these sums have 0.42 states per eV and atom at the Fermi level.", "The resistivity times λ is 29.0 × 10⁻¹⁶ Ω m² in the ab plane and 20.8 along c, with a harmonic mean of 25.6."]}, "run_times": {"this_property": ["r²SCAN single point with band energies, 7 runs (18 atoms, 144 k-points): from 17 s (bands at 30 k-points) to 76 s (bands at 320 k-points) on 16 vCPUs (Intel Xeon), summing to 5.9 min.", "BoltzTraP2, band interpolation and Boltzmann transport, 4 runs (18 atoms): from 3 s (10 bands, 154 irreducible k-points) to 4 s (11 bands, 384 irreducible k-points) on 4 vCPUs (AMD EPYC), summing to 15 s.", "Together these used 96 vCPU-minutes."]}}